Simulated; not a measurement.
{"property": "how strain changes a point defect's energies", "host": "α-Al2O3", "formula": "Al2O3", "defect": "Ga on a site of Al paired with Zr on a site of Al", "symbol": "Ga_Al–Zr_Al", "method": "Plane-wave PAW DFT, in a supercell of 190 sites with one k-point away from Γ, Gaussian smearing of 0.01 eV and no symmetry, at 0 K and without vibrations, dispersion or spin–orbit coupling. Each charge starts from its own lowest site, structure and spin, which a search of many sites, rebonded shapes and random moves had found in r²SCAN and HSE06, without strain and with an older build. HSE06 relaxed the atoms to 0.005 eV/Å without strain, and to 0.01 at each strain of the series. DD-r²SCAN and r²SCAN each moved the atoms again, without strain. Each method has its own lattice and elastic constants, and its cutoff's middle is 510 eV in HSE06, 570 eV in DD-r²SCAN and 570 eV in r²SCAN. DD-r²SCAN is a dielectric-dependent global hybrid on r²SCAN, whose 32.2% of exact exchange is the inverse of r²SCAN's optical permittivity. G₀W₀ gives only the slope of the host's gap, on r²SCAN's orbitals and lattice and among 4×4×4 k-points. Each relaxed cell was searched for lower electronic states. A strained one starts from the unstrained structure and magnetic order, so another form may come lower under strain. Dipoles come from the stress less the perfect supercell's, averaged over the defect's own symmetry. Charged formation energies have Kumagai and Oba's correction, with r²SCAN's static permittivity and its slope in the strain. Their dipoles take the band edge's own slope, in place of the program's estimated offset.", "known_error": "Against measurements, and as a share of their mean size, HSE06 missed the volumes of 12 dopants in Si, Ge, GaAs and diamond by 20% on average, the pressure shifts of 16 levels in Si, Ge, GaAs and InP by 19%, and the traceless dipoles of 6 defects in Si and diamond by 26%, with every clear sign right. Most of those levels' shifts are largely the band's own. No other host was checked, and so no oxide or nitride.", "definitions": "Strain and stress are positive in tension. The conventional cell's a lies along x and its b in the plane of x and y, and tensors are listed as xx, yy, zz, yz, xz and xy. The elastic dipole is minus the formation energy's slope in the strain, with the atoms' chemical potentials fixed. The relaxation volume is that energy's slope in the pressure, where 1 Å³ is 6.24 meV/GPa. It's the crystal's change of volume at a fixed number of sites. An atom's listed neighbours are only its nearest, and may leave out bonds that are over about a tenth longer. A charged defect's values depend on where its electrons go, and have the Fermi level tied to the valence band's top unless they name the conduction band. Where a strain splits either edge, dipoles and slopes take its mean, while the series takes the highest valence state and the lowest conduction one. Under biaxial strain the crystal is a film on the named plane with a free face, and under uniaxial stress a bar along the named direction with free sides, both by linear elasticity. The values hold only for the printed form and its copies under the host's symmetry. Any form on an unlike site or along an unlike bond wasn't strained, though it can lie close in energy and have slopes of the other sign.", "notes": ["By the search it can also take the charge -2, at which it wasn't strained."], "host_crystal": {"space_group": "R-3c", "a_b_c_Å": {"HSE06": [4.753, 4.753, 12.98], "DD-r²SCAN": [4.719, 4.719, 12.89], "r²SCAN": [4.759, 4.759, 12.996]}, "volume_per_atom_Å3": {"HSE06": 8.46, "DD-r²SCAN": 8.29, "r²SCAN": 8.5}, "bulk_modulus_GPa": {"HSE06": 258, "DD-r²SCAN": 277, "r²SCAN": 255}, "elastic_constants_in_HSE06_GPa": {"C11": 500, "C12": 166, "C13": 121, "C14": 21, "C24": -21, "C33": 503, "C44": 150, "C56": 21, "C66": 167}, "band_gap_eV": {"HSE06": 8.17, "DD-r²SCAN": 10.51, "r²SCAN": 7.15}, "gap_under_pressure_meV_per_GPa": {"HSE06": 51.3, "DD-r²SCAN": 50.2, "r²SCAN": 49.6, "G₀W₀": 56.8}, "dipole_to_add_per_unit_charge_for_the_conduction_band_in_HSE06_eV": [17.6, 17.6, 5.3, 0.0, 0.0, 0.0]}, "states": [{"charge": 1, "net_spin_μB": 0, "structure_in_HSE06": {"point_group_within_0.1_Å": "3", "in_words": "One Zr has 6 O at 1.98 to 2.12 Å, and lies on a site of Al, which in the perfect crystal has 6 neighbours at a mean 1.91 Å. One Ga has 3 O at 1.87 Å and 3 O at 2.10 Å, and lies on a site of Al, which in the perfect crystal has 6 neighbours at a mean 1.91 Å.", "nearest_atoms_Å": ["Ga 0.00 0.00 -1.45", "Zr 0.00 0.00 1.45", "O -0.76 -1.54 -2.19", "O -0.96 1.43 -2.19", "O 1.72 0.12 -2.19", "O -1.00 -1.53 2.20", "O 1.83 -0.10 2.20", "O -0.82 1.63 2.20", "O -1.54 -0.03 -0.02", "O 0.74 1.35 -0.02", "O 0.80 -1.32 -0.02"]}, "Bader_charges_and_volumes_in_HSE06": "Zr +2.71 e and 9.2 Å³; Ga +2.03 e and 6.7 Å³; the perfect host's Al +2.59 e and 3.1 Å³; the perfect host's O -1.72 e and 12.0 Å³", "elastic_dipole_eV": {"HSE06": [20.8, 20.8, 23.0, 0.0, 0.0, 0.0], "DD-r²SCAN": [22.2, 22.2, 23.8, 0.0, 0.0, 0.0], "r²SCAN": [21.0, 21.0, 22.8, 0.0, 0.0, 0.0]}, "relaxation_volume_Å3": {"HSE06": 13.4, "DD-r²SCAN": 13.2, "r²SCAN": 13.6}, "relaxation_volume_with_the_Fermi_level_at_the_conduction_band_Å3": {"HSE06": 21.6, "DD-r²SCAN": 21.2, "r²SCAN": 21.5}, "slopes_of_the_formation_energy": {"meV_per_%_of_biaxial_strain": {"(0 0 1)": {"HSE06": -304, "DD-r²SCAN": -330, "r²SCAN": -312}}, "meV_per_%_of_strain_under_uniaxial_stress": {"[1 0 0]": {"HSE06": -107, "DD-r²SCAN": -116, "r²SCAN": -110}}}}, {"charge": -1, "net_spin_μB": 0, "structure_in_HSE06": {"point_group_within_0.1_Å": "3", "in_words": "One Ga has 3 O at 1.92 Å and 1 Zr at 2.52 Å, and lies 0.24 Å from a site of Al, which in the perfect crystal has 6 neighbours at a mean 1.91 Å. One Zr has 6 O at 2.04 to 2.17 Å, 1 Ga at 2.52 Å and 3 Al at 2.89 Å, and lies 0.37 Å from a site of Al, which in the perfect crystal has 6 neighbours at a mean 1.91 Å. The host's other largest moves are O by 0.46 Å, O by 0.46 Å and O by 0.46 Å.", "nearest_atoms_Å": ["Zr 0.00 0.00 -1.26", "Ga 0.00 0.00 1.26", "O -1.01 -1.48 1.94", "O 1.78 -0.14 1.94", "O -0.78 1.61 1.94", "O -1.88 -0.04 -0.46", "O 0.91 1.65 -0.46", "O 0.97 -1.61 -0.46", "O -0.77 -1.62 -2.49", "O -1.02 1.47 -2.49", "O 1.79 0.15 -2.49", "Al -2.50 1.44 -1.20", "Al 2.50 1.45 -1.20", "Al 0.01 -2.89 -1.20"]}, "Bader_charges_and_volumes_in_HSE06": "Ga +1.14 e and 10.1 Å³; Zr +2.35 e and 10.0 Å³", "elastic_dipole_eV": {"HSE06": [42.0, 42.0, 22.9, 0.0, 0.0, 0.0], "DD-r²SCAN": [44.4, 44.4, 24.1, 0.0, 0.0, 0.0], "r²SCAN": [41.9, 41.9, 22.7, 0.0, 0.0, 0.0]}, "relaxation_volume_Å3": {"HSE06": 21.9, "DD-r²SCAN": 21.5, "r²SCAN": 22.0}, "relaxation_volume_with_the_Fermi_level_at_the_conduction_band_Å3": {"HSE06": 13.7, "DD-r²SCAN": 13.5, "r²SCAN": 14.1}, "slopes_of_the_formation_energy": {"meV_per_%_of_biaxial_strain": {"(0 0 1)": {"HSE06": -729, "DD-r²SCAN": -773, "r²SCAN": -732}}, "meV_per_%_of_strain_under_uniaxial_stress": {"[1 0 0]": {"HSE06": -255, "DD-r²SCAN": -273, "r²SCAN": -258}}}}], "levels": [{"transition": "(+1/-1)", "above_the_valence_band_eV": {"HSE06": 6.11, "DD-r²SCAN": 7.4, "r²SCAN": 5.27}, "growth_of_its_distance_from_the_valence_band_meV_per_GPa": {"HSE06": 26, "DD-r²SCAN": 26, "r²SCAN": 26}, "growth_of_its_distance_from_the_conduction_band_meV_per_GPa": {"HSE06": 25, "DD-r²SCAN": 24, "r²SCAN": 23}}], "agreement_of_the_methods": "Each of the defect's volumes and slopes has 3 methods. Of the 10 that aren't close to zero, they agree on every sign, and their range is a median 5% of the largest size. They agree on the order of the charges' volumes.", "series_in_HSE06": {"hydrostatic_pressure": {"volume_change_%": [-1.5, 0.0, 1.5], "pressure_GPa": [3.99, 0.0, -3.74], "band_gap_eV": [8.369, 8.17, 7.973], "charge_+1": {"change_in_formation_energy_meV": [327, 0, -316], "the_same_at_the_conduction_band_meV": [526, 0, -513], "mean_distance_from_Zr_to_its_6_nearest_O_Å": [2.045, 2.051, 2.057], "mean_distance_from_Ga_to_its_3_nearest_O_Å": [1.865, 1.872, 1.879]}, "charge_-1": {"change_in_formation_energy_meV": [534, 0, -521], "mean_distance_from_Ga_to_its_3_nearest_O_Å": [1.904, 1.915, 1.925], "mean_distance_from_Zr_to_its_6_nearest_O_Å": [2.1, 2.109, 2.118]}, "(+1/-1)_above_the_valence_band_eV": [6.214, 6.11, 6.008]}, "biaxial_strain_on_(0 0 1)": {"strain_%": [-2.0, -1.0, 0.0, 1.0, 2.0], "stress_GPa": [-13.01, -6.29, 0.0, 5.88, 11.37], "volume_change_per_unit_strain": 1.52, "band_gap_eV": [8.594, 8.408, 8.17, 7.843, 7.519], "rise_of_the_valence_top_beyond_its_mean_slope_meV": [222, 88, 0, -2, -6], "charge_+1": {"change_in_formation_energy_meV": [858, 398, 0, -298, -586], "the_same_at_the_conduction_band_meV": [1282, 636, 0, -625, -1236], "mean_distance_from_Zr_to_its_6_nearest_O_Å": [2.033, 2.042, 2.051, 2.06, 2.07], "mean_distance_from_Ga_to_its_3_nearest_O_Å": [1.853, 1.862, 1.872, 1.882, 1.892]}, "charge_-1": {"change_in_formation_energy_meV": [1254, 646, 0, -722, -1430], "mean_distance_from_Ga_to_its_3_nearest_O_Å": [1.887, 1.9, 1.915, 1.929, 1.944], "mean_distance_from_Zr_to_its_6_nearest_O_Å": [2.087, 2.098, 2.109, 2.12, 2.13]}, "(+1/-1)_above_the_valence_band_eV": [6.308, 6.234, 6.11, 5.898, 5.688]}, "uniaxial_stress_along_[1 0 0]": {"strain_%": [-1.0, 0.0, 1.0], "stress_GPa": [-4.3, 0.0, 4.23], "volume_change_per_unit_strain": 0.53, "band_gap_eV": [8.242, 8.17, 8.053], "rise_of_the_valence_top_beyond_its_mean_slope_meV": [40, 0, 0], "charge_+1": {"change_in_formation_energy_meV": [146, 0, -107], "the_same_at_the_conduction_band_meV": [218, 0, -224], "mean_distance_from_Zr_to_its_6_nearest_O_Å": [2.048, 2.051, 2.055], "mean_distance_from_Ga_to_its_3_nearest_O_Å": [1.869, 1.872, 1.875]}, "charge_-1": {"change_in_formation_energy_meV": [214, 0, -256], "mean_distance_from_Ga_to_its_3_nearest_O_Å": [1.91, 1.915, 1.92], "mean_distance_from_Zr_to_its_6_nearest_O_Å": [2.105, 2.109, 2.113]}, "(+1/-1)_above_the_valence_band_eV": [6.144, 6.11, 6.036]}}, "run_times": ["HSE06 relaxation and search for lower states of the perfect supercell, in the DFT code (190 atoms): 35 s on one H200.", "HSE06 relaxation and search for lower states, in the DFT code, 2 runs (190 atoms): 27 to 40 s each on one H100.", "HSE06 relaxations and searches for lower states under strain of the perfect supercell, in the DFT code (190 atoms): 43 s on one H100.", "HSE06 relaxations and searches for lower states under strain of the perfect supercell, in the DFT code, 2 runs (190 atoms): 41 to 74 s each on one H200.", "HSE06 relaxations and searches for lower states under strain, in the DFT code, 2 runs (190 atoms): 159 to 256 s each on one H100.", "DD-r²SCAN relaxation and search for lower states of the perfect supercell, in the DFT code (190 atoms): 36 s on one H200.", "DD-r²SCAN relaxation and search for lower states, in the DFT code, 2 runs (190 atoms): 43 to 45 s each on one H100.", "r²SCAN relaxation and search for lower states of the perfect supercell, in the DFT code (190 atoms): 118 s on 8 vCPUs (AMD EPYC).", "r²SCAN relaxation and search for lower states, in the DFT code, 2 runs (190 atoms): 167 to 239 s each on 8 vCPUs (AMD EPYC 9755)."]}